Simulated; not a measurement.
{"material": "F-43m BAs(110) on P3₂21 SiO₂(01-11)", "family": "junctions of semiconductors and insulators", "design": {"substrate": "SiO2", "film": "BAs", "fit": 1}, "method": "One abrupt interface between two stoichiometric slabs in vacuum, at 0 K, with the film strained to the substrate. Indices are on the axes of each space group's standard setting. Each crystal was relaxed beforehand in r²SCAN+rVV10 in VASP. The learned potential PET-MAD ranked its faces and endings, and with D3 chose the arrangement, and but for magnetic metals and some other magnets set the film's thinning and inner displacements and each slab's far face, which DFT holds as they are. r²SCAN+rVV10 in our DFT code (PAW, 480 eV, dipole correction) relaxed up to 6 Å on each side of the interface, and the same atoms of each slab alone, for up to three pairs of endings. The values are those of the pair with the highest work of separation less the cost of its two cuts, which is the potential's less what the bare slabs gain in DFT. Band edges are those of the unstrained bulk crystals in HSE06, plus any spin–orbit shift from r²SCAN in VASP, lined up by the atoms' potentials in each slab's middle, and followed to the interface along any field there.", "check_against_measurements": {"summary": "The valence offsets were compared with published measurements on 103 pairs, whatever face was measured, and the conduction offsets on 40, many of them derived from measured gaps. They were 0.91 and 0.93 eV off (root mean square). Half of the valence offsets were within 0.38 eV, but 19 missed by over 1 eV, and the worst by 3.9 eV. Sorted afterwards, those with a face that is said to be made neutral by a partly filled plane, or with a warning of a field, did no better than predicting no change, and those with a gap of over 6 eV were about 1.2 eV off. The work and the dipole are unchecked. About a fifth of the library was added after this comparison: most of its magnets, ordered alloys and semimetals, every crystal of over 24 atoms, and those with Pr, Nd or a noble gas.", "properties": {"valence offset": {"bar": "missed, with a mean error in a change of 0.92 eV, against a bar of 0.35 and 1.76 for predicting no change", "least_change_taken_as_resolved": "0.95 eV"}, "conduction offset": {"bar": "missed, with a mean error in a change of 0.70 eV, against a bar of 0.35 and 1.42 for predicting no change", "least_change_taken_as_resolved": "0.95 eV"}}}, "known_limit": "Our DFT code often warns that a k-mesh, which is shifted off Γ, lacks the crystal's symmetry. For 107 bulk crystals with that warning, the HSE06 gaps were within 0.1 eV of VASP's. Its effect on the slabs is untested.", "warnings": ["Nothing tests how far the two crystals would react in time, or whether this interface could be grown. Other faces, endings or oxygen contents can give very different values."], "caution": "Some of these results are doubtful; see the notes after them.", "substrate": {"formula": "SiO2", "space_group": "P3_221", "lattice_lengths_A": [4.874, 4.874, 5.383], "face": "(01-11)", "cells_in_the_ending": 1, "outer_planes_before_relaxing": "O, SiO at 0.9 Å, SiO₂ at 1.3 Å, SiO at 1.7 Å", "on_the_relaxed_bare_face": "each element's outermost atom lies at a depth of 0.0 Å for O and 0.9 Å for Si", "hse06_gap_eV": 7.86, "r2scan_rvv10_gap_without_spin_orbit_coupling_eV": 6.59, "spin_orbit_coupling_included": false, "bare_ionisation_energy_eV": 9.21, "bare_electron_affinity_eV": 1.35}, "film": {"formula": "BAs", "space_group": "F-43m", "lattice_lengths_A": [4.78, 4.78, 4.78], "face": "(110)", "cells_in_the_ending": 1, "outer_planes_before_relaxing": "BAs, BAs at 1.7 Å", "on_the_relaxed_bare_face": "each element's outermost atom lies at a depth of 0.0 Å for As and 0.5 Å for B", "note": "The lattice lengths are the unstrained crystal's, and the bare levels the strained film's.", "hse06_gap_eV": 1.75, "r2scan_rvv10_gap_without_spin_orbit_coupling_eV": 1.34, "spin_orbit_coupling_included": true, "bare_ionisation_energy_eV": 5.56, "bare_electron_affinity_eV": 3.8}, "fit": "4 cells of BAs(110) on 2 of SiO₂(01-11), with [001] along [2-1-10], in 66.7 Å² and 220 atoms; the film is strained by +2.0% and +1.2% in the plane and −0.3% along its normal", "values": {"valence_offset_eV": 3.61, "conduction_offset_eV": -2.5, "work_of_separation_J_per_m2": 0.82, "shortest_distance_across_A": 1.37, "interface_dipole_eV": -0.04, "alignment": "straddling (type I), with the lower conduction edge in BAs and the higher valence edge in BAs"}, "standard_errors": {"valence_offset_eV": 0.13, "conduction_offset_eV": 0.13, "interface_dipole_eV": 0.13}, "definitions": {"valence_offset_eV": "The film's valence edge less the substrate's.", "conduction_offset_eV": "The film's conduction edge less the substrate's.", "work_of_separation_J_per_m2": "The energy to part the interface into two relaxed slabs, with the film still strained.", "shortest_distance_across_A": "The shortest distance between an atom of the substrate and one of the film.", "interface_dipole_eV": "How far joining raises the film's levels against the substrate's, from where a common vacuum level puts them.", "standard_errors": "Rough allowances for tied endings, a field in a slab, charge in r²SCAN's bands or a semimetal's gap on the k-mesh. They aren't statistical, and leave out the method's own error."}, "search": ["the learned potential PET-MAD, with D3's dispersion, relaxed 32 placings, and has a work of separation of 1.56 J/m² for this one", "SiO₂ ends, before relaxing and in one cell of its face, in O, SiO at 0.9 Å, SiO₂ at 1.3 Å, SiO at 1.7 Å", "BAs ends, before relaxing and in one cell of its face, in BAs, BAs at 1.7 Å"], "other_endings": [], "bonding": "shortest distance across 1.37 Å (B–O, the film's atom first); contacts within 1.17 times their covalent radii and 0.7 Å of both atoms' shortest: B–O 1.5 per nm² at 1.37 Å, As–O 1.5 per nm² at 1.83 Å, B–Si 1.5 per nm² at 2.05 Å, As–Si 1.5 per nm² at 2.50 Å", "structure": {"cell_A": [[4.874, 0.0, 0.0], [0.0, 13.681, 0.0], [0.0, 0.0, 56.0]], "symbols": "O Si O O Si O O Si O O Si O O Si O O Si O O Si O O Si O O Si O O Si O O Si O O Si O O Si O O Si O O Si O O Si O O Si O O Si O O Si O O Si O O Si O O Si O O Si O O Si O O Si O O Si O O Si O O Si O O Si O O Si O O Si O O Si O O Si O O Si O O Si O O Si O B As B As B As B As B As B As B As B As B As B As B As B As B As B As B As B As B As B As B As B As B As B As B As B As B As B As B As B As B As B As B As B As B As B As B As B As B As B As B As B As B As B As B As B As B As B As B As B As B As B As B As B As B As B As B As B As", "substrate_atoms": 108, "positions_from_the_learned_potential_A": [[3.54, 5.48, 6.79], [3.81, 0.56, 8.76], [1.81, 3.47, 7.59], [4.76, 1.62, 8.05], [2.73, 4.82, 7.9], [2.3, 0.99, 8.6], [1.65, 5.86, 8.69], [1.31, 2.27, 8.47], [3.58, 4.31, 9.26], [1.1, 2.71, 10.03], [3.59, 4.7, 10.79], [4.15, 0.84, 10.7], [4.59, 5.97, 11.07], [0.17, 2.24, 11.22], [2.18, 5.14, 11.43], [4.02, 3.39, 11.65], [1.16, 6.33, 11.64], [1.11, 1.92, 12.48], [1.11, 6.65, 13.22], [1.13, 2.18, 14.08], [4.11, 5.11, 14.22], [2.09, 3.44, 14.4], [0.17, 6.4, 14.51], [4.53, 2.52, 14.63], [1.67, 0.85, 14.8], [3.57, 3.78, 14.95], [1.11, 6.16, 15.8], [3.54, 4.04, 16.54], [1.13, 6.42, 17.4], [1.67, 2.51, 17.55], [4.53, 0.84, 17.72], [2.61, 3.8, 17.83], [4.53, 6.76, 17.95], [1.67, 5.08, 18.12], [1.13, 1.18, 18.27], [3.54, 3.55, 19.12], [1.11, 1.44, 19.86], [3.6, 3.83, 20.71], [1.7, 6.78, 20.91], [4.56, 5.09, 21.06], [0.2, 1.21, 21.2], [2.12, 4.17, 21.27], [4.13, 2.5, 21.44], [1.17, 5.43, 21.6], [1.09, 1.04, 22.54], [1.18, 5.68, 23.2], [1.3, 1.15, 24.13], [4.4, 4.03, 24.25], [2.41, 2.3, 24.4], [0.2, 5.48, 24.46], [4.86, 1.61, 24.99], [3.86, 6.52, 24.51], [3.77, 2.81, 25.08], [0.95, 5.6, 25.87], [1.11, 12.32, 6.79], [1.37, 7.4, 8.76], [4.25, 10.31, 7.59], [2.32, 8.46, 8.05], [0.29, 11.66, 7.9], [4.74, 7.83, 8.6], [4.08, 12.7, 8.69], [3.75, 9.11, 8.47], [1.14, 11.15, 9.26], [3.54, 9.55, 10.03], [1.16, 11.54, 10.79], [1.71, 7.68, 10.7], [2.15, 12.81, 11.07], [2.61, 9.08, 11.22], [4.62, 11.98, 11.43], [1.58, 10.23, 11.65], [3.6, 13.17, 11.64], [3.54, 8.76, 12.48], [3.54, 13.49, 13.22], [3.57, 9.02, 14.08], [1.67, 11.96, 14.22], [4.53, 10.28, 14.4], [2.61, 13.24, 14.51], [2.09, 9.36, 14.63], [4.11, 7.69, 14.8], [1.13, 10.62, 14.95], [3.54, 13.0, 15.8], [1.11, 10.88, 16.54], [3.57, 13.26, 17.4], [4.11, 9.35, 17.55], [2.09, 7.68, 17.72], [0.17, 10.64, 17.83], [2.09, 13.6, 17.95], [4.11, 11.92, 18.12], [3.57, 8.02, 18.27], [1.11, 10.39, 19.12], [3.54, 8.28, 19.86], [1.12, 10.67, 20.71], [4.13, 13.58, 21.06], [2.06, 11.95, 21.05], [2.62, 8.09, 21.15], [4.5, 10.97, 21.21], [1.68, 9.36, 21.44], [3.55, 12.2, 21.63], [3.64, 7.95, 22.39], [3.49, 12.19, 23.26], [3.44, 7.98, 23.99], [1.44, 10.82, 24.45], [4.35, 9.11, 24.7], [2.55, 11.99, 24.54], [1.89, 8.24, 24.33], [1.74, 13.39, 24.72], [1.02, 9.38, 25.11], [3.52, 11.6, 25.82], [4.33, 0.63, 48.7], [0.46, 12.6, 49.21], [1.63, 12.6, 47.43], [2.8, 0.63, 47.42], [4.07, 0.63, 45.73], [0.41, 12.61, 45.74], [1.63, 12.6, 44.05], [2.84, 0.63, 44.05], [4.06, 0.63, 42.37], [0.4, 12.6, 42.37], [1.63, 12.6, 40.69], [2.84, 0.63, 40.68], [4.06, 0.63, 39.0], [0.4, 12.6, 39.0], [1.63, 12.6, 37.32], [2.84, 0.63, 37.32], [4.06, 0.63, 35.63], [0.4, 12.6, 35.63], [1.63, 12.6, 33.95], [2.84, 0.63, 33.95], [4.06, 0.63, 32.26], [0.4, 12.6, 32.26], [1.64, 12.6, 30.62], [2.83, 0.64, 30.64], [4.05, 0.66, 29.0], [0.3, 12.63, 28.99], [1.79, 12.69, 27.74], [2.86, 0.62, 27.28], [4.33, 4.05, 48.7], [0.46, 2.34, 49.21], [1.63, 2.34, 47.43], [2.8, 4.05, 47.42], [4.07, 4.05, 45.73], [0.41, 2.35, 45.74], [1.63, 2.34, 44.05], [2.84, 4.05, 44.05], [4.06, 4.05, 42.37], [0.4, 2.34, 42.37], [1.63, 2.34, 40.69], [2.84, 4.05, 40.68], [4.06, 4.05, 39.0], [0.4, 2.34, 39.0], [1.63, 2.34, 37.32], [2.84, 4.05, 37.32], [4.06, 4.05, 35.63], [0.4, 2.34, 35.63], [1.63, 2.34, 33.95], [2.84, 4.05, 33.95], [4.06, 4.05, 32.26], [0.4, 2.34, 32.26], [1.65, 2.35, 30.63], [2.85, 4.07, 30.57], [4.1, 4.05, 28.89], [0.36, 2.34, 28.98], [1.84, 2.27, 27.69], [2.92, 3.9, 27.16], [4.33, 7.47, 48.7], [0.46, 5.76, 49.21], [1.63, 5.76, 47.43], [2.8, 7.47, 47.42], [4.07, 7.47, 45.73], [0.41, 5.77, 45.74], [1.63, 5.76, 44.05], [2.84, 7.47, 44.05], [4.06, 7.47, 42.37], [0.4, 5.76, 42.37], [1.63, 5.76, 40.69], [2.84, 7.47, 40.68], [4.06, 7.47, 39.0], [0.4, 5.76, 39.0], [1.63, 5.76, 37.32], [2.84, 7.47, 37.32], [4.06, 7.47, 35.63], [0.4, 5.76, 35.63], [1.63, 5.76, 33.95], [2.84, 7.47, 33.95], [4.06, 7.47, 32.26], [0.4, 5.76, 32.26], [1.62, 5.77, 30.54], [2.87, 7.47, 30.56], [4.08, 7.46, 28.83], [0.44, 5.75, 28.82], [1.68, 5.73, 27.03], [2.8, 7.5, 27.26], [4.33, 10.89, 48.7], [0.46, 9.18, 49.21], [1.63, 9.18, 47.43], [2.8, 10.89, 47.42], [4.07, 10.89, 45.73], [0.41, 9.19, 45.74], [1.63, 9.18, 44.05], [2.84, 10.89, 44.05], [4.06, 10.89, 42.37], [0.4, 9.18, 42.37], [1.63, 9.18, 40.69], [2.84, 10.89, 40.68], [4.06, 10.89, 39.0], [0.4, 9.18, 39.0], [1.63, 9.18, 37.32], [2.84, 10.89, 37.32], [4.06, 10.89, 35.63], [0.4, 9.18, 35.63], [1.63, 9.18, 33.95], [2.84, 10.89, 33.95], [4.06, 10.89, 32.26], [0.4, 9.18, 32.26], [1.62, 9.17, 30.54], [2.83, 10.87, 30.59], [4.08, 10.88, 28.91], [0.42, 9.19, 28.81], [1.64, 9.21, 27.08], [2.74, 10.98, 27.33]], "relaxed_positions_A": [[3.54, 5.48, 6.79], [3.81, 0.56, 8.76], [1.81, 3.47, 7.59], [4.76, 1.62, 8.05], [2.73, 4.82, 7.9], [2.3, 0.99, 8.6], [1.65, 5.86, 8.69], [1.31, 2.27, 8.47], [3.58, 4.31, 9.26], [1.1, 2.71, 10.03], [3.59, 4.7, 10.79], [4.15, 0.84, 10.7], [4.59, 5.97, 11.07], [0.17, 2.24, 11.22], [2.18, 5.14, 11.43], [4.02, 3.39, 11.65], [1.16, 6.33, 11.64], [1.11, 1.92, 12.48], [1.11, 6.65, 13.22], [1.13, 2.18, 14.08], [4.11, 5.11, 14.22], [2.09, 3.44, 14.4], [0.17, 6.4, 14.51], [4.53, 2.52, 14.63], [1.67, 0.85, 14.8], [3.57, 3.78, 14.95], [1.11, 6.16, 15.8], [3.54, 4.04, 16.54], [1.13, 6.42, 17.4], [1.67, 2.51, 17.55], [4.53, 0.84, 17.72], [2.61, 3.8, 17.83], [4.53, 6.76, 17.95], [1.67, 5.08, 18.12], [1.13, 1.18, 18.27], [3.54, 3.55, 19.12], [1.11, 1.44, 19.86], [3.6, 3.84, 20.72], [1.71, 6.77, 20.92], [4.57, 5.09, 21.06], [0.21, 1.21, 21.21], [2.12, 4.16, 21.25], [4.14, 2.5, 21.43], [1.18, 5.42, 21.62], [1.11, 1.05, 22.54], [1.21, 5.63, 23.22], [1.33, 1.14, 24.14], [4.47, 3.98, 24.32], [2.46, 2.29, 24.4], [0.21, 5.47, 24.47], [4.9, 1.57, 25.01], [3.84, 6.46, 24.39], [3.81, 2.77, 25.14], [0.91, 5.68, 25.89], [1.11, 12.32, 6.79], [1.37, 7.4, 8.76], [4.25, 10.31, 7.59], [2.32, 8.46, 8.05], [0.29, 11.66, 7.9], [4.74, 7.83, 8.6], [4.08, 12.7, 8.69], [3.75, 9.11, 8.47], [1.14, 11.15, 9.26], [3.54, 9.55, 10.03], [1.16, 11.54, 10.79], [1.71, 7.68, 10.7], [2.15, 12.81, 11.07], [2.61, 9.08, 11.22], [4.62, 11.98, 11.43], [1.58, 10.23, 11.65], [3.6, 13.17, 11.64], [3.54, 8.76, 12.48], [3.54, 13.49, 13.22], [3.57, 9.02, 14.08], [1.67, 11.96, 14.22], [4.53, 10.28, 14.4], [2.61, 13.24, 14.51], [2.09, 9.36, 14.63], [4.11, 7.69, 14.8], [1.13, 10.62, 14.95], [3.54, 13.0, 15.8], [1.11, 10.88, 16.54], [3.57, 13.26, 17.4], [4.11, 9.35, 17.55], [2.09, 7.68, 17.72], [0.17, 10.64, 17.83], [2.09, 13.6, 17.95], [4.11, 11.92, 18.12], [3.57, 8.02, 18.27], [1.11, 10.39, 19.12], [3.54, 8.28, 19.86], [1.12, 10.67, 20.71], [4.13, 13.59, 21.06], [2.06, 11.96, 21.05], [2.63, 8.08, 21.17], [4.49, 10.98, 21.18], [1.67, 9.35, 21.43], [3.55, 12.2, 21.65], [3.65, 7.98, 22.39], [3.52, 12.17, 23.26], [3.45, 7.96, 24.0], [1.47, 10.8, 24.45], [4.37, 9.11, 24.65], [2.58, 11.97, 24.56], [1.89, 8.23, 24.31], [1.76, 13.37, 24.7], [1.03, 9.36, 25.13], [3.53, 11.61, 25.85], [4.3, 0.64, 48.73], [0.42, 12.61, 49.24], [1.6, 12.61, 47.45], [2.77, 0.64, 47.44], [4.04, 0.64, 45.75], [0.38, 12.62, 45.76], [1.59, 12.61, 44.08], [2.81, 0.64, 44.08], [4.03, 0.64, 42.39], [0.37, 12.61, 42.39], [1.59, 12.61, 40.71], [2.81, 0.64, 40.71], [4.03, 0.64, 39.02], [0.37, 12.61, 39.02], [1.59, 12.61, 37.34], [2.81, 0.64, 37.34], [4.03, 0.64, 35.66], [0.37, 12.61, 35.66], [1.59, 12.61, 33.97], [2.81, 0.64, 33.97], [4.03, 0.64, 32.29], [0.37, 12.61, 32.29], [1.61, 12.61, 30.64], [2.79, 0.65, 30.65], [4.01, 0.66, 29.02], [0.27, 12.64, 29.0], [1.77, 12.69, 27.75], [2.83, 0.63, 27.26], [4.3, 4.06, 48.73], [0.42, 2.35, 49.24], [1.6, 2.35, 47.45], [2.77, 4.06, 47.44], [4.04, 4.06, 45.75], [0.38, 2.35, 45.76], [1.59, 2.35, 44.08], [2.81, 4.06, 44.08], [4.03, 4.06, 42.39], [0.37, 2.35, 42.39], [1.59, 2.35, 40.71], [2.81, 4.06, 40.71], [4.03, 4.06, 39.02], [0.37, 2.35, 39.02], [1.59, 2.35, 37.34], [2.81, 4.06, 37.34], [4.03, 4.06, 35.66], [0.37, 2.35, 35.66], [1.59, 2.35, 33.97], [2.81, 4.06, 33.97], [4.03, 4.06, 32.29], [0.37, 2.35, 32.29], [1.62, 2.36, 30.65], [2.81, 4.08, 30.59], [4.07, 4.06, 28.92], [0.32, 2.35, 29.0], [1.82, 2.28, 27.73], [2.89, 3.89, 27.18], [4.3, 7.48, 48.73], [0.42, 5.77, 49.24], [1.6, 5.77, 47.45], [2.77, 7.48, 47.44], [4.04, 7.48, 45.75], [0.38, 5.77, 45.76], [1.59, 5.77, 44.08], [2.81, 7.48, 44.08], [4.03, 7.48, 42.39], [0.37, 5.77, 42.39], [1.59, 5.77, 40.71], [2.81, 7.48, 40.71], [4.03, 7.48, 39.02], [0.37, 5.77, 39.02], [1.59, 5.77, 37.34], [2.81, 7.48, 37.34], [4.03, 7.48, 35.66], [0.37, 5.77, 35.66], [1.59, 5.77, 33.97], [2.81, 7.48, 33.97], [4.03, 7.48, 32.29], [0.37, 5.77, 32.29], [1.59, 5.78, 30.57], [2.83, 7.48, 30.58], [4.01, 7.48, 28.86], [0.41, 5.77, 28.84], [1.63, 5.84, 27.05], [2.91, 7.52, 27.12], [4.3, 10.9, 48.73], [0.42, 9.19, 49.24], [1.6, 9.19, 47.45], [2.77, 10.9, 47.44], [4.04, 10.9, 45.75], [0.38, 9.2, 45.76], [1.59, 9.19, 44.08], [2.81, 10.9, 44.08], [4.03, 10.9, 42.39], [0.37, 9.19, 42.39], [1.59, 9.19, 40.71], [2.81, 10.9, 40.71], [4.03, 10.9, 39.02], [0.37, 9.19, 39.02], [1.59, 9.19, 37.34], [2.81, 10.9, 37.34], [4.03, 10.9, 35.66], [0.37, 9.19, 35.66], [1.59, 9.19, 33.97], [2.81, 10.9, 33.97], [4.03, 10.9, 32.29], [0.37, 9.19, 32.29], [1.58, 9.18, 30.56], [2.79, 10.88, 30.61], [4.05, 10.89, 28.93], [0.39, 9.19, 28.82], [1.61, 9.2, 27.09], [2.72, 10.97, 27.35]], "largest_force_eV_per_A": 0.021}, "notes_on_the_results": {"warnings": ["The slab of SiO₂ carries a field, by which its levels are put 0.89 eV higher at the interface than in its middle. The values are less sure for that.", "Alone, the slab of SiO₂ has states deep in its gap, as a face that isn't fully reconstructed does. Its bare levels, the dipole and the work may therefore be far from a real surface's, and so may the line-up where the crystals hardly bond.", "Alone, the slab of SiO₂ has rearranged, moving an atom of O by 1.9 Å. Its bare levels are that slab's, and the work is measured against it."]}, "run_times": ["structure search with the learned potential PET-MAD and D3 (220 atoms): 1,488 s on 16 vCPUs (AMD EPYC).", "r²SCAN+rVV10 potentials and edges of a bulk crystal in our DFT code, 2 runs (2 to 9 atoms): 4 to 8 s each on 16 vCPUs (AMD EPYC).", "HSE06 band edges of a bulk crystal in our DFT code, 2 runs (2 to 9 atoms): 8 to 16 s each on 16 vCPUs (AMD EPYC, Intel Xeon).", "r²SCAN+rVV10 relaxation of a slab in our DFT code, 3 runs (108 to 220 atoms): 145 to 991 s each on 16 vCPUs (AMD EPYC, Intel Xeon).", "r²SCAN+rVV10 single point of a slab in our DFT code, 3 runs (108 to 220 atoms): 35 to 201 s each on 16 vCPUs (AMD EPYC)."]}